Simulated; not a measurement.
{"formula": "TiVAl6", "space_group": "P4/mmm", "property": "plasma frequency and Fermi velocity", "method": {"name": "r²SCAN", "program": "The DFT code and BoltzTraP2 26.3.1", "known_error": "In our tests on 28 metals, its plasma frequencies missed the measured ones by 13% in the median and were mostly too high, most of all in the magnets Fe and FeSn, at 1.7 and 2.6 times the measured."}, "notes": ["BoltzTraP2 interpolated the bands from 168 irreducible k-points. The sums over the Fermi surface are at 300 K, without spin–orbit coupling. The plasma frequency is Drude's, unscreened. All electrons are taken to have one mean free path λ, which isn't calculated. Correlations that make electrons heavier are left out."], "values": {"plasma_frequency_eV": 2.56, "rms_fermi_velocity_1e5_m_per_s": 3.36, "resistivity_times_mean_free_path_1e-16_ohm_m2": 27.8, "lowest_plasma_frequency_eV": 2.2, "highest_plasma_frequency_eV": 2.72, "resistivity_times_mean_free_path_along_best_axis_1e-16_ohm_m2": 25.6, "resistivity_times_mean_free_path_along_worst_axis_1e-16_ohm_m2": 33.6}, "structure": {"cell": {"a": 3.781, "c": 8.417}, "sites": [["Ti", "1a", 0, 0, 0], ["V", "1d", 0.5, 0.5, 0.5], ["Al", "1b", 0, 0, 0.5], ["Al", "1c", 0.5, 0.5, 0], ["Al", "4i", 0, 0.5, 0.255]], "relaxed_in": "r²SCAN", "starting_structure": "a guess, made by putting other elements into another crystal's structure, and relaxing or resizing it with learned potentials"}, "ground_state": {"method": "r²SCAN", "program": "dft", "energy_above_hull_meV_per_atom": 8, "magnetic_order": "none"}, "notes_on_the_results": {"notes": ["The plasma frequency is 2.72 eV in the ab plane and 2.20 along c, with a root mean square of 2.56. On their own k-mesh, these sums have 0.33 states per eV and atom at the Fermi level.", "The resistivity times λ is 25.6 × 10⁻¹⁶ Ω m² in the ab plane and 33.6 along c, with a harmonic mean of 27.8."]}, "run_times": {"this_property": ["r²SCAN single point with band energies, 2 runs (8 atoms, 384 k-points): 8 s (bands at 72 k-points) and 10 s (bands at 168 k-points) on 4 vCPUs (AMD EPYC).", "r²SCAN single point with band energies (8 atoms, 384 k-points, bands at 320 k-points): 5 s on 16 vCPUs (AMD EPYC).", "BoltzTraP2, band interpolation and Boltzmann transport, 2 runs (8 atoms): 4 s (4 bands, 72 irreducible k-points) and 4 s (5 bands, 168 irreducible k-points) on 4 vCPUs (AMD EPYC).", "Together these used 3.1 vCPU-minutes."]}}